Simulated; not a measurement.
{"material": "P2₁/c Pd₇Se₂(001) on Pm-3m KMgH₃(110)", "family": "metals on semiconductors and insulators", "design": {"substrate": "KMgH3", "film": "Pd7Se2", "fit": 1}, "method": "One abrupt interface between two stoichiometric slabs in vacuum, at 0 K, with the film strained to the substrate. Indices are on the axes of each space group's standard setting. Each crystal was relaxed beforehand in r²SCAN+rVV10 in VASP. The learned potential PET-MAD ranked its faces and endings, and with D3 chose the arrangement, and but for magnetic metals and some other magnets set the film's thinning and inner displacements and each slab's far face, which DFT holds as they are. r²SCAN+rVV10 in our DFT code (PAW, 480 eV, dipole correction) relaxed up to 6 Å on each side of the interface, and the same atoms of each slab alone, for up to three pairs of endings. The values are those of the pair with the highest work of separation less the cost of its two cuts, which is the potential's less what the bare slabs gain in DFT. Band edges are those of the unstrained bulk crystals in HSE06, plus any spin–orbit shift from r²SCAN in VASP, lined up by the atoms' potentials in each slab's middle, and followed to the interface along any field there.", "check_against_measurements": {"summary": "The barriers were compared with published measurements on 249 pairs, whatever face was measured and with a pair's two barriers related by its measured gap, and were 0.45 eV off for electrons and 0.53 for holes (root mean square), with the largest misses on wide gaps. Their differences between two substrates under one metal beat predicting none, though for electrons only narrowly without the gaps of over 5 eV, but those between two metals on one substrate didn't: they were 0.44 eV off against 0.38, though 70% of those measured at 0.2 eV or more had the right sign. The works were compared with those of 62 pairs, mostly from liquid drops on ceramics or glass and then raised by 28% (the median by which the solid metals' calculated surface energies exceed their liquids' measured surface tensions), and were 0.76 J/m² too high on average, most of all on nitrides, SiC and diamond, and their differences were worse than predicting none (1.04 against 0.54 J/m²). The dipole is unchecked. Where two metals' barriers were calculated to differ by 0.65 eV or more, the measured difference was typically a third of that, so a ranking of metals is the calculation's, and may not hold in real contacts. The 25 electron barriers that were calculated at 0.6 eV or less, with 1.5 eV or more for holes, were 0.5 eV too low on average. About a fifth of the library was added after this comparison: most of its magnets, ordered alloys and semimetals, every crystal of over 24 atoms, and those with Pr, Nd or a noble gas. Eleven electron barriers with those metals, seven of them Cr's, were then 0.77 eV off, or 0.43 without Cr on BN, which was 2.2 eV too low. Three more were stopped unfinished.", "properties": {"electron barrier": {"bar": "missed, with an error in a change of substrate of 0.63 eV, against a bar of 0.40 and 1.31 for predicting no change", "least_change_taken_as_resolved": "0.65 eV"}, "hole barrier": {"bar": "missed, with an error in a change of substrate of 0.80 eV, against a bar of 0.40 and 1.71 for predicting no change", "least_change_taken_as_resolved": "0.8 eV"}}, "failed": {"a barrier's change between two metals on one substrate": "an error of 0.44 eV, against a bar of 0.40 and 0.38 for predicting no change", "work of separation": "an error in a change of 1.04 J/m², against a bar of 0.45 and 0.54 for predicting no change"}}, "known_limit": "Against measurements of liquid metals on crystals with a gap, this method's works of separation did worse than predicting no change. They are those of ideal, clean faces, and can be many times the measured ones, above all on diamond, SiC and nitrides.", "warnings": ["Nothing tests how far the two crystals would react in time, or whether this interface could be grown. Other faces, endings or oxygen contents can give very different values."], "caution": "Some of these results are doubtful; see the notes after them.", "substrate": {"formula": "KMgH3", "space_group": "Pm-3m", "lattice_lengths_A": [3.974, 3.974, 3.974], "face": "(110)", "cells_in_the_ending": 1, "outer_planes_before_relaxing": "H, KMgH at 1.4 Å, H₂ at 2.8 Å (the cut goes through a plane of H₂, and leaves it partly filled, with H)", "on_the_relaxed_bare_face": "each element's outermost atom lies at a depth of 0.0 Å for H, 1.0 Å for K and 1.3 Å for Mg", "hse06_gap_eV": 3.62, "r2scan_rvv10_gap_without_spin_orbit_coupling_eV": 3.22, "spin_orbit_coupling_included": false, "bare_ionisation_energy_eV": 5.99, "bare_electron_affinity_eV": 2.38}, "film": {"formula": "Pd7Se2", "space_group": "P2_1/c", "lattice_lengths_A": [5.568, 5.364, 9.458], "face": "(001)", "cells_in_the_ending": 1, "outer_planes_before_relaxing": "Pd, Pd at 0.7 Å, PdSe at 1.3 Å, Pd at 2.0 Å", "on_the_relaxed_bare_face": "each element's outermost atom lies at a depth of 0.0 Å for Se and 0.2 Å for Pd", "note": "The lattice lengths are the unstrained crystal's, and the bare levels the strained film's.", "bare_work_function_eV": 4.96}, "fit": "3 cells of Pd₇Se₂(001) on 4 of KMgH₃(110), with [100] along [1-10], in 89.3 Å² and 221 atoms; the film is strained by +0.9% and −1.2% in the plane and +0.4% along its normal", "values": {"electron_barrier_eV": 0.51, "hole_barrier_eV": 3.1, "work_of_separation_J_per_m2": 1.88, "shortest_distance_across_A": 1.66, "interface_dipole_eV": 2.07}, "standard_errors": {}, "definitions": {"electron_barrier_eV": "The substrate's conduction edge less the Fermi level.", "hole_barrier_eV": "The Fermi level less the substrate's valence edge.", "work_of_separation_J_per_m2": "The energy to part the interface into two relaxed slabs, with the film still strained.", "shortest_distance_across_A": "The shortest distance between an atom of the substrate and one of the film.", "interface_dipole_eV": "How far joining raises the film's levels against the substrate's, from where a common vacuum level puts them."}, "search": ["the learned potential PET-MAD, with D3's dispersion, relaxed 32 placings of 2 pairs of endings, and has a work of separation of 2.00 J/m² for this one", "KMgH₃ ends, before relaxing and in one cell of its face, in H, KMgH at 1.4 Å, H₂ at 2.8 Å (the cut goes through a plane of H₂, and leaves it partly filled, with H)", "Pd₇Se₂ ends, before relaxing and in one cell of its face, in Pd, Pd at 0.7 Å, PdSe at 1.3 Å, Pd at 2.0 Å"], "other_endings": ["in the same DFT with Pd₇Se₂ ending in Pd, PdSe at 0.6 Å, Pd at 1.3 Å, Pd at 2.1 Å, which ranks 0.39 J/m² behind: electron barrier 0.79 eV, hole barrier 2.83 eV, dipole +1.93 eV and work of separation 1.47 J/m², with a bare work function of 5.10 eV for Pd₇Se₂ and Pd–H nearest across (its joined cell's furthest atom, of H, moved 1.06 Å; less sure, for a slab that may have changed form)"], "bonding": "shortest distance across 1.66 Å (Pd–H, the film's atom first); contacts within 1.17 times their covalent radii and 0.7 Å of both atoms' shortest: Pd–H 13.4 per nm² at 1.66–1.86 Å, Se–Mg 1.1 per nm² at 2.79 Å, Se–K 5.6 per nm² at 3.08–3.63 Å", "structure": {"cell_A": [[0.0, 5.619, 0.0], [-15.894, 0.0, 0.0], [0.0, 0.0, 48.0]], "symbols": "H K Mg H H H K Mg H H H K Mg H H H K Mg H H H K Mg H H H K Mg H H H K Mg H H H K Mg H H H K Mg H H H K Mg H H H K Mg H H H K Mg H H H K Mg H H H K Mg H H H K Mg H H H K Mg H H H K Mg H H H K Mg H H H K Mg H H H K Mg H H H K Mg H H H K Mg H H H K Mg H H H K Mg H H H K Mg H H H K Mg H H H K Mg H H H K Mg H H Pd Se Pd Pd Pd Pd Se Pd Pd Pd Se Pd Pd Pd Pd Se Pd Pd Pd Se Pd Pd Pd Pd Se Pd Pd Pd Se Pd Pd Pd Pd Se Pd Pd Pd Se Pd Pd Pd Pd Se Pd Pd Pd Se Pd Pd Pd Pd Se Pd Pd Pd Se Pd Pd Pd Pd Se Pd Pd Pd Se Pd Pd Pd Pd Se Pd Pd Pd Se Pd Pd Pd Pd Se Pd Pd", "substrate_atoms": 140, "positions_from_the_learned_potential_A": [[-9.94, 4.11, 7.25], [-11.92, 5.52, 8.27], [-9.93, 2.91, 8.61], [-11.92, 2.63, 8.6], [-9.94, 1.32, 9.79], [-9.94, 4.16, 10.03], [-11.92, 2.78, 11.33], [-9.93, 5.61, 11.29], [-11.92, 0.01, 11.3], [-9.93, 4.21, 12.71], [-9.93, 1.4, 12.71], [-11.92, 0.0, 14.11], [-9.93, 2.81, 14.11], [-11.92, 2.81, 14.11], [-9.93, 1.4, 15.52], [-9.93, 4.21, 15.52], [-11.92, 2.81, 16.92], [-9.93, 0.0, 16.92], [-11.92, 0.0, 16.92], [-9.93, 4.21, 18.33], [-9.93, 1.4, 18.33], [-11.92, 0.0, 19.73], [-9.93, 2.81, 19.73], [-11.92, 2.81, 19.73], [-9.92, 1.41, 21.14], [-9.92, 4.21, 21.13], [-11.92, 2.8, 22.35], [-9.92, 5.6, 22.48], [-11.93, 0.01, 22.47], [-9.98, 4.21, 23.87], [-9.94, 1.34, 23.93], [-12.01, 0.01, 25.1], [-10.19, 2.78, 25.11], [-11.94, 2.67, 24.86], [-10.2, 4.02, 26.75], [-5.96, 4.11, 7.25], [-7.95, 5.52, 8.27], [-5.96, 2.91, 8.61], [-7.95, 2.63, 8.6], [-5.96, 1.32, 9.79], [-5.96, 4.16, 10.03], [-7.95, 2.78, 11.33], [-5.96, 5.61, 11.29], [-7.95, 0.01, 11.3], [-5.96, 4.21, 12.71], [-5.96, 1.4, 12.71], [-7.95, 0.0, 14.11], [-5.96, 2.81, 14.11], [-7.95, 2.81, 14.11], [-5.96, 1.4, 15.52], [-5.96, 4.21, 15.52], [-7.95, 2.81, 16.92], [-5.96, 0.0, 16.92], [-7.95, 0.0, 16.92], [-5.96, 4.21, 18.33], [-5.96, 1.4, 18.33], [-7.95, 0.0, 19.73], [-5.96, 2.81, 19.73], [-7.95, 2.81, 19.73], [-5.95, 1.41, 21.22], [-5.95, 4.21, 21.21], [-7.94, 2.8, 22.55], [-6.0, 5.6, 22.61], [-7.96, 5.61, 22.58], [-6.05, 4.2, 24.11], [-6.06, 1.39, 24.13], [-8.12, 0.04, 25.55], [-6.14, 2.78, 25.53], [-8.14, 2.76, 25.58], [-5.42, 3.96, 26.97], [-1.99, 4.11, 7.25], [-3.98, 5.52, 8.27], [-1.99, 2.91, 8.61], [-3.98, 2.63, 8.6], [-1.99, 1.32, 9.79], [-1.99, 4.16, 10.03], [-3.98, 2.78, 11.33], [-1.99, 5.61, 11.29], [-3.98, 0.01, 11.3], [-1.99, 4.21, 12.71], [-1.99, 1.4, 12.71], [-3.97, 0.0, 14.11], [-1.99, 2.81, 14.11], [-3.97, 2.81, 14.11], [-1.99, 1.4, 15.52], [-1.99, 4.21, 15.52], [-3.97, 2.81, 16.92], [-1.99, 0.0, 16.92], [-3.97, 0.0, 16.92], [-1.99, 4.21, 18.33], [-1.99, 1.4, 18.33], [-3.97, 0.0, 19.73], [-1.99, 2.81, 19.73], [-3.97, 2.81, 19.73], [-1.99, 1.41, 21.21], [-1.99, 4.21, 21.2], [-3.97, 2.8, 22.62], [-1.95, 5.61, 22.59], [-3.96, 0.0, 22.67], [-1.86, 4.22, 24.09], [-1.84, 1.4, 24.15], [-3.93, 0.03, 25.31], [-1.78, 2.87, 25.57], [-3.89, 2.74, 25.39], [-2.79, 4.3, 27.12], [-13.91, 4.11, 7.25], [-0.0, 5.52, 8.27], [-13.91, 2.91, 8.61], [-0.0, 2.63, 8.6], [-13.91, 1.32, 9.79], [-13.91, 4.16, 10.03], [-0.0, 2.78, 11.33], [-13.91, 5.61, 11.29], [-0.0, 0.01, 11.3], [-13.91, 4.21, 12.71], [-13.91, 1.4, 12.71], [0.0, 0.0, 14.11], [-13.91, 2.81, 14.11], [0.0, 2.81, 14.11], [-13.91, 1.4, 15.52], [-13.91, 4.21, 15.52], [0.0, 2.81, 16.92], [-13.91, 0.0, 16.92], [0.0, 0.0, 16.92], [-13.91, 4.21, 18.33], [-13.91, 1.4, 18.33], [0.0, 0.0, 19.73], [-13.91, 2.81, 19.73], [0.0, 2.81, 19.73], [-13.92, 1.41, 21.11], [-13.92, 4.21, 21.12], [-0.02, 2.81, 22.51], [-13.92, 0.0, 22.43], [-15.88, 5.62, 22.54], [-13.89, 4.25, 23.85], [-13.92, 1.37, 23.86], [-15.73, 5.6, 25.32], [-13.69, 2.83, 25.08], [-15.65, 2.76, 25.48], [-13.62, 4.01, 27.07], [-4.07, 5.51, 40.03], [-3.03, 3.39, 40.75], [-1.42, 4.69, 39.54], [-15.46, 2.62, 39.38], [-2.25, 1.84, 38.9], [-3.52, 4.58, 37.59], [-0.24, 0.63, 38.06], [-0.85, 3.57, 37.1], [-14.56, 1.87, 36.59], [-1.68, 0.45, 36.0], [-2.6, 3.62, 35.42], [-15.17, 5.08, 35.12], [-0.55, 2.52, 34.6], [-3.2, 1.79, 33.78], [-1.92, 4.84, 33.26], [-15.83, 0.69, 32.96], [-15.02, 3.89, 32.49], [-1.36, 2.38, 31.83], [-3.47, 0.66, 31.29], [-2.89, 3.83, 30.52], [-0.82, 5.31, 30.6], [-15.45, 2.72, 29.82], [-2.23, 1.86, 29.07], [-3.92, 5.26, 28.79], [-0.2, 0.81, 28.31], [-1.38, 4.26, 28.03], [-15.09, 2.86, 27.11], [-9.37, 5.51, 40.03], [-8.33, 3.39, 40.75], [-6.72, 4.69, 39.54], [-4.86, 2.62, 39.38], [-7.54, 1.84, 38.9], [-8.82, 4.58, 37.59], [-5.54, 0.63, 38.06], [-6.15, 3.57, 37.1], [-3.97, 1.87, 36.59], [-6.97, 0.45, 36.0], [-7.9, 3.62, 35.42], [-4.58, 5.08, 35.12], [-5.85, 2.52, 34.6], [-8.5, 1.79, 33.78], [-7.22, 4.84, 33.26], [-5.24, 0.69, 32.96], [-4.4, 3.86, 32.47], [-6.64, 2.4, 31.84], [-8.8, 0.7, 31.29], [-8.12, 3.84, 30.46], [-6.13, 5.34, 30.7], [-4.83, 2.55, 29.71], [-7.44, 1.81, 29.14], [-9.17, 5.29, 28.78], [-5.67, 1.0, 27.73], [-6.57, 4.31, 28.13], [-3.94, 2.94, 27.07], [-14.67, 5.51, 40.03], [-13.63, 3.39, 40.75], [-12.02, 4.69, 39.54], [-10.16, 2.62, 39.38], [-12.84, 1.84, 38.9], [-14.12, 4.58, 37.59], [-10.84, 0.63, 38.06], [-11.44, 3.57, 37.1], [-9.27, 1.87, 36.59], [-12.27, 0.45, 36.0], [-13.19, 3.62, 35.42], [-9.88, 5.08, 35.12], [-11.15, 2.52, 34.6], [-13.8, 1.79, 33.78], [-12.52, 4.84, 33.26], [-10.54, 0.69, 32.96], [-9.72, 3.86, 32.39], [-11.94, 2.3, 31.77], [-14.1, 0.64, 31.15], [-13.4, 3.82, 30.6], [-11.45, 5.31, 30.51], [-10.12, 2.58, 29.66], [-12.84, 2.02, 28.88], [-14.04, 5.1, 28.53], [-10.85, 1.13, 27.72], [-11.6, 4.28, 27.79], [-8.82, 3.01, 27.16]], "relaxed_positions_A": [[-9.94, 4.11, 7.25], [-11.92, 5.52, 8.27], [-9.93, 2.91, 8.61], [-11.92, 2.63, 8.6], [-9.94, 1.32, 9.79], [-9.94, 4.16, 10.03], [-11.92, 2.78, 11.33], [-9.93, 5.61, 11.29], [-11.92, 0.01, 11.3], [-9.93, 4.21, 12.71], [-9.93, 1.4, 12.71], [-11.92, 0.0, 14.11], [-9.93, 2.81, 14.11], [-11.92, 2.81, 14.11], [-9.93, 1.4, 15.52], [-9.93, 4.21, 15.52], [-11.92, 2.81, 16.92], [-9.93, 0.0, 16.92], [-11.92, 0.0, 16.92], [-9.93, 4.21, 18.33], [-9.93, 1.4, 18.33], [-11.92, 0.0, 19.73], [-9.93, 2.81, 19.73], [-11.92, 2.81, 19.73], [-9.93, 1.4, 21.12], [-9.93, 4.21, 21.11], [-11.91, 2.8, 22.35], [-9.93, 5.6, 22.5], [-11.93, -0.0, 22.44], [-10.0, 4.2, 23.87], [-9.95, 1.35, 23.91], [-12.04, 0.0, 25.16], [-10.21, 2.78, 25.16], [-11.95, 2.68, 24.84], [-10.17, 4.02, 26.82], [-5.96, 4.11, 7.25], [-7.95, 5.52, 8.27], [-5.96, 2.91, 8.61], [-7.95, 2.63, 8.6], [-5.96, 1.32, 9.79], [-5.96, 4.16, 10.03], [-7.95, 2.78, 11.33], [-5.96, 5.61, 11.29], [-7.95, 0.01, 11.3], [-5.96, 4.21, 12.71], [-5.96, 1.4, 12.71], [-7.95, 0.0, 14.11], [-5.96, 2.81, 14.11], [-7.95, 2.81, 14.11], [-5.96, 1.4, 15.52], [-5.96, 4.21, 15.52], [-7.95, 2.81, 16.92], [-5.96, 0.0, 16.92], [-7.95, 0.0, 16.92], [-5.96, 4.21, 18.33], [-5.96, 1.4, 18.33], [-7.95, 0.0, 19.73], [-5.96, 2.81, 19.73], [-7.95, 2.81, 19.73], [-5.96, 1.4, 21.2], [-5.95, 4.21, 21.19], [-7.94, 2.8, 22.56], [-6.0, 5.61, 22.64], [-7.97, 5.61, 22.54], [-6.07, 4.19, 24.09], [-6.06, 1.4, 24.09], [-8.15, 0.02, 25.57], [-6.16, 2.77, 25.55], [-8.16, 2.76, 25.59], [-5.4, 3.97, 26.91], [-1.99, 4.11, 7.25], [-3.98, 5.52, 8.27], [-1.99, 2.91, 8.61], [-3.98, 2.63, 8.6], [-1.99, 1.32, 9.79], [-1.99, 4.16, 10.03], [-3.98, 2.78, 11.33], [-1.99, 5.61, 11.29], [-3.98, 0.01, 11.3], [-1.99, 4.21, 12.71], [-1.99, 1.4, 12.71], [-3.97, 0.0, 14.11], [-1.99, 2.81, 14.11], [-3.97, 2.81, 14.11], [-1.99, 1.4, 15.52], [-1.99, 4.21, 15.52], [-3.97, 2.81, 16.92], [-1.99, 0.0, 16.92], [-3.97, 0.0, 16.92], [-1.99, 4.21, 18.33], [-1.99, 1.4, 18.33], [-3.97, 0.0, 19.73], [-1.99, 2.81, 19.73], [-3.97, 2.81, 19.73], [-1.99, 1.41, 21.19], [-1.99, 4.21, 21.18], [-3.96, 2.8, 22.67], [-1.95, 5.61, 22.62], [-3.96, -0.0, 22.66], [-1.84, 4.2, 24.09], [-1.83, 1.39, 24.15], [-3.9, 0.02, 25.36], [-1.75, 2.86, 25.68], [-3.86, 2.72, 25.41], [-2.99, 4.47, 27.43], [-13.91, 4.11, 7.25], [-0.0, 5.52, 8.27], [-13.91, 2.91, 8.61], [-0.0, 2.63, 8.6], [-13.91, 1.32, 9.79], [-13.91, 4.16, 10.03], [-0.0, 2.78, 11.33], [-13.91, 5.61, 11.29], [-0.0, 0.01, 11.3], [-13.91, 4.21, 12.71], [-13.91, 1.4, 12.71], [0.0, 0.0, 14.11], [-13.91, 2.81, 14.11], [0.0, 2.81, 14.11], [-13.91, 1.4, 15.52], [-13.91, 4.21, 15.52], [0.0, 2.81, 16.92], [-13.91, 0.0, 16.92], [0.0, 0.0, 16.92], [-13.91, 4.21, 18.33], [-13.91, 1.4, 18.33], [0.0, 0.0, 19.73], [-13.91, 2.81, 19.73], [0.0, 2.81, 19.73], [-13.91, 1.4, 21.09], [-13.91, 4.21, 21.09], [-0.03, 2.8, 22.54], [-13.91, -0.0, 22.44], [-15.87, 5.61, 22.5], [-13.88, 4.23, 23.82], [-13.91, 1.37, 23.83], [-15.71, 5.58, 25.34], [-13.69, 2.83, 25.08], [-15.64, 2.68, 25.49], [-13.76, 4.07, 27.04], [-4.04, 5.53, 40.05], [-3.0, 3.4, 40.77], [-1.39, 4.71, 39.56], [-15.42, 2.64, 39.4], [-2.21, 1.85, 38.91], [-3.49, 4.59, 37.61], [-0.21, 0.65, 38.08], [-0.81, 3.58, 37.12], [-14.53, 1.88, 36.61], [-1.64, 0.46, 36.02], [-2.56, 3.64, 35.44], [-15.14, 5.1, 35.14], [-0.52, 2.54, 34.62], [-3.17, 1.8, 33.8], [-1.89, 4.86, 33.28], [-15.8, 0.7, 32.98], [-14.99, 3.9, 32.51], [-1.34, 2.37, 31.83], [-3.5, 0.71, 31.3], [-2.88, 3.85, 30.57], [-0.85, 5.35, 30.59], [-15.44, 2.76, 29.83], [-2.24, 1.91, 29.04], [-3.92, 5.31, 28.81], [-0.22, 0.82, 28.33], [-1.39, 4.27, 27.97], [-15.05, 2.8, 27.11], [-9.33, 5.53, 40.05], [-8.29, 3.4, 40.77], [-6.69, 4.71, 39.56], [-4.83, 2.64, 39.4], [-7.51, 1.85, 38.91], [-8.79, 4.59, 37.61], [-5.51, 0.65, 38.08], [-6.11, 3.58, 37.12], [-3.94, 1.88, 36.61], [-6.94, 0.46, 36.02], [-7.86, 3.64, 35.44], [-4.54, 5.1, 35.14], [-5.81, 2.54, 34.62], [-8.46, 1.8, 33.8], [-7.19, 4.86, 33.28], [-5.21, 0.7, 32.98], [-4.38, 3.88, 32.48], [-6.59, 2.37, 31.86], [-8.82, 0.73, 31.29], [-8.13, 3.82, 30.55], [-6.16, 5.32, 30.68], [-4.8, 2.61, 29.71], [-7.37, 1.86, 29.17], [-9.1, 5.29, 28.81], [-5.74, 0.99, 27.66], [-6.52, 4.3, 28.1], [-3.96, 2.94, 27.09], [-14.63, 5.53, 40.05], [-13.59, 3.4, 40.77], [-11.99, 4.71, 39.56], [-10.13, 2.64, 39.4], [-12.81, 1.85, 38.91], [-14.08, 4.59, 37.61], [-10.81, 0.65, 38.08], [-11.41, 3.58, 37.12], [-9.23, 1.88, 36.61], [-12.24, 0.46, 36.02], [-13.16, 3.64, 35.44], [-9.84, 5.1, 35.14], [-11.11, 2.54, 34.62], [-13.76, 1.8, 33.8], [-12.49, 4.86, 33.28], [-10.5, 0.7, 32.98], [-9.74, 3.88, 32.41], [-11.93, 2.27, 31.77], [-14.14, 0.64, 31.13], [-13.37, 3.84, 30.63], [-11.45, 5.36, 30.49], [-10.12, 2.6, 29.66], [-12.85, 2.03, 28.86], [-14.04, 5.08, 28.53], [-10.82, 1.12, 27.76], [-11.55, 4.28, 27.85], [-8.8, 2.99, 27.18]], "largest_force_eV_per_A": 0.079}, "notes_on_the_results": {"warnings": ["KMgH₃'s bare levels, and so the dipole, are those of its partly filled plane, and may be far from a real surface's. So may the line-up, where the crystals hardly bond.", "The joined cell has rearranged, moving an atom of H in KMgH₃ by 1.2 Å, and another search could end elsewhere.", "The crystals have begun to react or mix, and the values include that. These atoms have lost at least half of their shortest bonds to their own crystal, and are bonded to the other: 1 H of KMgH₃ (from Mg to Pd)."]}, "run_times": ["structure search with the learned potential PET-MAD and D3 (221 atoms): 643 s on 16 vCPUs (AMD EPYC).", "r²SCAN+rVV10 potentials and edges of a bulk crystal in our DFT code (5 atoms): 7 s on 16 vCPUs (AMD EPYC).", "HSE06 band edges of a bulk crystal in our DFT code (5 atoms): 4 s on 16 vCPUs (Intel Xeon).", "r²SCAN+rVV10 relaxation of a slab in our DFT code, 5 runs (81 to 221 atoms): 125 to 2,516 s each on 16 vCPUs (Intel Xeon).", "r²SCAN+rVV10 single point of a slab in our DFT code, 5 runs (81 to 221 atoms): 87 to 1,598 s each on 16 vCPUs (Intel Xeon)."]}